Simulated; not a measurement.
{"formula": "Fr2ZnF4", "space_group": "I4/mmm", "property": "effective masses", "method": {"name": "r²SCAN without spin–orbit coupling or phonons, as the bare bands' conductivity masses, averaged over each edge's carriers at 300 K", "program": "The DFT code and BoltzTraP2 26.3.1"}, "notes": ["A carrier's mass is the harmonic mean over directions.", "The distance to the next band is the least at one k-point, among the states within 0.1 eV of the edge.", "Spin–orbit coupling on its heavy atoms can change the masses markedly.", "Values are capped at 50 mₑ. A heavier mass is only rough, and the interpolation's noise can make it far too light.", "Coordinates of k are in the reciprocal axes of the conventional cell.", "The remaining notes are on the crystal's structure and ground state.", "Rough estimates, from structures that learned potentials relaxed, put some other structures of this formula higher, and DFT didn't calculate them.", "Nearly all the compounds of Fr from which the hull is built are copies of like elements' compounds, so a missing competing phase is likelier than usual.", "The gap of a halide in r²SCAN is typically 25 to 35% too narrow, by our tests."], "caution": "Some of these results are doubtful; see the notes after them.", "values": {"electron_mass_mₑ": 0.38, "electron_masses_by_direction_mₑ": {"in the ab plane": 0.4, "along c": 0.36}, "electron_density_of_states_mass_mₑ": 0.38, "effective_density_of_conduction_states_at_300_K_per_cm3": 5.8e+18, "conduction_bottom_at": "Γ", "distance_to_the_next_conduction_band_eV": 1.84, "hole_mass_mₑ": 4.4, "hole_masses_by_direction_mₑ": {"in the ab plane": 3.0, "along c": "over 50"}, "hole_density_of_states_mass_mₑ": 15, "effective_density_of_valence_states_at_300_K_per_cm3": 1.4e+21, "valence_top_at": "zone-boundary point k = (0.5, 0.5, 0)", "distance_to_the_next_valence_band_eV": 0.16}, "structure": {"cell": {"a": 4.323, "c": 14.956}, "sites": [["Fr", "4e", 0, 0, 0.3526], ["Zn", "2a", 0, 0, 0], ["F", "4c", 0, 0.5, 0], ["F", "4e", 0, 0, 0.1306]], "relaxed_in": "r²SCAN", "starting_structure": "a guess, made by putting other elements into another crystal's structure, with its cell estimated from like compounds, by learned potentials and a fit to DFT's volumes"}, "ground_state": {"method": "r²SCAN", "program": "dft", "energy_above_hull_meV_per_atom": 0, "magnetic_order": "none"}, "notes_on_the_results": {"notes": ["Holes, whose edge lies at the zone-boundary point k = (0.5, 0.5, 0): 2.96 mₑ in the ab plane and 88 along c, with a harmonic mean of 4.37. Their density-of-states mass, with all bands and valleys, is 14.7 mₑ. At the edge's own wavevector, the next band lies 0.18 eV lower. Among the states within 0.1 eV of the edge, that vertical distance falls to about 0.16 eV."], "on_the_method": {"known_error": "We have no test on bands as narrow as its holes', whose masses depend strongly on the functional, and whose real carriers often hop as small polarons, while in our tests the electrons' masses of 12 semiconductors were 8% off HSE06's."}}, "run_times": {"this_property": ["r²SCAN single point with band energies, 3 runs (7 atoms, 64 k-points): from 10 s (bands at 23 k-points) to 13 s (bands at 214 k-points) on 4 vCPUs, summing to 35 s.", "r²SCAN single point with band energies, 3 runs (7 atoms, 64 k-points): from 7 s (bands at 320 k-points) to 12 s (bands at 253 k-points) on 16 vCPUs, summing to 26 s.", "BoltzTraP2, band interpolation and Boltzmann transport (7 atoms, 3 bands, 498 irreducible k-points): 26 s on 4 vCPUs (AMD EPYC).", "Together these used 11 vCPU-minutes."]}}